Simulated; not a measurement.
{"reaction": "Ru(chd)(CO)2 + HF → RuH(chd)F(CO)2", "what": "Oxidative addition in the gas: the metal inserts into the F–H bond of HF.", "abbreviations": {"chd": "1,3-cyclohexadiene, C6H8"}, "about": "One reaction of two uncharged molecules in the gas. The first is a precursor for atomic layer or chemical vapour deposition, a fragment of one or the product of its earlier exchanges, and the other a co-reactant, etchant, by-product or radical that it may meet. Such reactions run where doses overlap, and are only analogues of those on a surface. The reaction was listed by rule, so the same pair may react faster in another way, and its molecules may never have been made. Each is taken as a monomer, though some, such as BH3 and many of Al's, dimerise. Formulas show which atoms are joined, and no multiple bonds.", "method": {"program": "PySCF 2.15.1, in Gaussian basis sets with density fitting. Elements beyond Kr have scalar-relativistic core potentials, and lighter ones no relativity.", "search": "The learned potential OrbMol-v2 searched each molecule's shapes, conformers and spins. It sought the path from random guesses with the bonds half made, and by drawing the free molecules together, and followed each saddle down on both sides. Isomers of one complex are taken to interconvert freely.", "structures": "The lowest few forms of each molecule and the lowest path's saddles were relaxed in ωB97X-D3(BJ), in def2-TZVP with def2-SVP on C and H. So were that path's intermediates, and the reactants' complex and the deepest one where the potential binds them by over 34 kJ/mol, in one whole spin. That functional also gave the harmonic vibrations (by finite differences), the dipoles, the Mayer bond orders and the Hirshfeld charges, whose free atoms are spherical, spin-restricted Hartree–Fock ones.", "energies": "Single points on those structures in def2-TZVPD, with no counterpoise correction. ωB97M-V is the main method, and each molecule has the spin that is lowest in it. Open shells are unrestricted, and so is a singlet saddle, pair's complex or molecule with a partly filled d shell, where ωB97X-D3(BJ) finds that lower. Those states were tested for stability only in that functional, from which the others start. The d⁰ molecules of Cr, Ru and Os were tested too, unless a doubt says otherwise, but are taken as open shells only where all four functionals prefer that by 8 kJ/mol or more, since exact exchange favours it. Other singlet molecules are restricted and untested. r²SCAN has no exact exchange, and usually puts barriers too low. Spin–orbit coupling is left out, but for the levels of free O, OH and halogen atoms, which are from separate first-order PBE0 runs in our DFT code.", "thermal_terms": "Ideal gases at 1 bar, of rigid rotors with unscaled harmonic vibrations, each in one conformer. The entropy of modes under about 100 cm⁻¹ is damped by Grimme's formula. All the methods share these terms.", "rates": "Transition-state theory from the free reactants over each saddle, with Eckart's tunnelling. That is in series with their meeting, as hard spheres 5 Å across, and with the products' parting, by detailed balance with such a meeting (or for a single product, with its falling apart at kT/h). They're forward rates, in the limit of high pressure, with any complex in a steady state. An error of 10 kJ/mol changes one eightfold at 300 °C. The shared entropies' error can be tenfold too, and isn't in the spread."}, "known_errors": ["Against measurements on small molecules, ωB97M-V missed three of our five marks. Its reaction enthalpies are off by 7 kJ/mol on average (8%) in 27 cases with no transition metal, which passed, and by 20 (24%) in 14 with one, which missed. Its 16 rates of abstraction are off threefold on average, which passed. Its 12 other rates are off twentyfold, and their changes between like cases by 106%, which missed. The worst are its only two of transition metals: Ti(NMe2)4 with NH3 is ten million times too slow, for no known reason, and Fe(CO)4 with H2, which changes spin, 20,000 times too fast. Its 20 activation energies are off by 7 kJ/mol (42%), which missed. In that order CCSD(T), which lacks that Ti case, is off by 6%, 16%, elevenfold, eightfold and 21%. Four more cases have no calculated rate. Nearly all the rates are of silanes and germanes, and none is of Mo, W, Ru, Rh or Ir, nor of an exchange between centres, a silylation, an addition to an oxo or a transfer of O.", "In 47 random cases with a rate, most of them small, a separate search from other random starts gave one over ten times higher in 1 (2%), by 300,000 times, and over ten times lower in 2.", "DFT refines only the potential's lowest saddle for a stage, unless that fails. "], "molecules": {"Ru(chd)(CO)2": {"spin": "singlet", "charges_e": ["Ru +0.30"], "dipole_D": 2.56, "symmetry_number": 1}, "HF": {"spin": "singlet", "reacting_bonds": ["F–H 0.93 Å, order 0.97"], "charges_e": ["F -0.22"], "dipole_D": 1.9, "symmetry_number": 1}, "RuH(chd)F(CO)2": {"search": "This form is from a further search, which started from a minimum that was met in seeking a path to it. It's 13 kJ/mol under the first search's in ωB97M-V, from which the path was sought.", "spin": "singlet", "reacting_bonds": ["Ru–F 1.96 Å, order 0.59", "Ru–H 1.54 Å, order 0.93"], "charges_e": ["Ru +0.34"], "dipole_D": 3.94, "symmetry_number": 1}}, "the_parted_bond_in_the_product": "F–H 2.92 Å, order 0.00", "reaction_enthalpy_at_298_K_kJ_mol": {"ωB97M-V": -31.5, "PW6B95-D3(BJ)": -20.8, "PBE0-D3(BJ)": -16.9, "r²SCAN-D4": -44.6, "range": "27.7 kJ/mol, 97% of their mean size", "signs": "agree"}, "of_which_zero_point_kJ_mol": 2.2, "reaction_entropy_at_298_K_J_mol_K": -127.2, "ωB97M-V_reaction_free_energy_at_1_bar_kJ_mol": {"100 °C": 16.2, "200 °C": 29.2, "300 °C": 42.1, "400 °C": 54.9}, "paths": [{"whole_spin": "singlet", "tries": 176, "path": "The lowest found. A lower one may exist.", "stages": [{"saddle_between": "the reactants' complex and the product, by descents on the potential, whose saddle is like this one", "imaginary_mode_cm-1": "1101i", "enthalpy_over_the_free_reactants_at_298_K_kJ_mol": {"ωB97M-V": 76.6, "PW6B95-D3(BJ)": 88.9, "PBE0-D3(BJ)": 86.6, "r²SCAN-D4": 67.3, "range": "21.6 kJ/mol, 27% of their mean size", "signs": "agree"}, "of_which_zero_point_kJ_mol": -2.9, "entropy_at_298_K_J_mol_K": -140.3, "parting": ["F–H 1.43 Å, order 0.24"], "forming": ["Ru–F 2.14 Å, order 0.45", "Ru–H 1.60 Å, order 0.59"], "charge_on_the_first_reactants_atoms_e": 0.28, "structure_Å": "Ru 0.00 0.00 0.00; C 0.70 1.11 1.67; H 1.49 0.71 2.31; C -0.68 0.79 1.89; H -0.98 0.10 2.67; C -1.57 1.28 0.89; H -2.59 0.87 0.91; C -1.42 2.69 0.35; H -2.00 2.79 -0.58; H -1.88 3.40 1.07; C 0.06 3.04 0.12; H 0.36 3.91 0.73; H 0.23 3.33 -0.93; C 0.95 1.86 0.47; H 2.01 1.99 0.20; C 1.62 -0.86 -0.50; O 2.63 -1.32 -0.77; C -0.53 0.50 -1.86; O -0.83 0.80 -2.91; F -1.17 -1.79 0.08; H -0.05 -1.35 0.85"}]}], "rates": {"°C": [100, 200, 300, 400], "log10_rate_constant_cm3_per_molecule_and_s": {"ωB97M-V": [-24.1, -21.8, -20.3, -19.2], "PW6B95-D3(BJ)": [-25.8, -23.2, -21.4, -20.1], "PBE0-D3(BJ)": [-25.5, -22.9, -21.2, -20.0], "r²SCAN-D4": [-22.8, -20.8, -19.4, -18.5], "range": [3.0, 2.4, 2.0, 1.6]}, "ωB97M-V_log10_chance_per_collision": [-14.8, -12.6, -11.1, -10.0], "ωB97M-V_limited_at_300_°C_by": "a saddle", "ωB97M-V_tunnelling_factor_at_the_highest_saddle": [2.4, 1.7, 1.4, 1.3]}, "doubts": ["A single product has to lose its energy in collisions, so at a reactor's low pressure the rate can be far lower, or the product may fall apart in another way."], "run_times": ["search over shapes, conformers and spins, with the learned potential OrbMol-v2, 3 runs (2 to 21 atoms): 12 to 119 s each on 4 vCPUs (AMD EPYC, Intel Xeon).", "ωB97X-D3(BJ) relaxations and vibrations, and single points in four functionals, in PySCF, 2 runs (19 to 21 atoms): 1,998 to 5,851 s each on 8 vCPUs (AMD EPYC, Intel Xeon).", "ωB97X-D3(BJ) relaxations and vibrations, and single points in four functionals, in PySCF (2 atoms): 10 s on 4 vCPUs (AMD EPYC).", "search for a reaction's path, with the learned potential OrbMol-v2, 2 runs (21 atoms): 825 to 862 s each on 16 vCPUs (AMD EPYC).", "ωB97X-D3(BJ) saddle search and vibrations, and single points in four functionals, in PySCF (21 atoms): 3,656 s on 8 vCPUs (Intel Xeon).", "ωB97X-D3(BJ) relaxations and vibrations, and single points in four functionals, in PySCF (21 atoms): 1,853 s on 16 vCPUs (AMD EPYC)."]}